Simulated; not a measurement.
{"series": "Selective deposition: each precursor on a layer of aniline on hydroxylated monoclinic HfO₂(-111), with 2.3 terminal OH and 2.3 bridging OH per nm²", "what_changes": "the precursor", "about": "These values are gathered from the members' own records, and the series may have further members that aren't given here. A pair of members is compared in the methods that have both. The methods disagree on it if two put it in opposite orders, each by more than any stated margin, and it's otherwise too close to tell if one is within that margin. Signs are counted likewise. A percentage is null where the mean size is within the margin. Agreement between methods doesn't show that they're right.", "quantities": [{"quantity": "the whole precursor's adsorption energy on the full layer, in eV", "methods_and_checks": ["Plane-wave PAW DFT on slabs in the DFT code. Learned potentials proposed the structures, r²SCAN+rVV10 converged them, and any other method is a single point on those. Energies have no zero-point terms. Each member has the fastest of its searched reactions, by transition-state theory at 250 °C and 10 Pa, so the sort can change along the series. A product can fall back until its by-product leaves, or until a further step uses it up, which is assumed to take a second. An H atom that splits off an arriving molecule on a metal is assumed not to return. The layer is one packing in a small periodic cell, on an ideal slab, and a missing molecule repeats in every cell. A real layer has a range of gaps, and boundaries and dirt, and can spread aside to make room. A co-reactant can also change it, as by hydrolysing a silane's remaining ligands. So these numbers don't say whether a real film grows. No barrier in a layer has been checked against a measurement. Forty cases on layers were searched again, from another seed and with twice the effort. In r²SCAN+rVV10, 76 bound states moved by 0.06 eV on average (5% of the binding), and three were lower by 0.2 to 0.9 eV. 126 reactions' tops moved by 0.15 eV (13% of their mean distance from the gas's level): 12 were lower by 0.2 to 1.3 eV, and 14 higher by 0.2 to 1.0. So the fastest rate at 250 °C moved over a hundredfold on 17 of 75 faces. Both searches share their potentials and their rules for sites, and can miss the same path. These are calculated steps on ideal slabs, and no forecast of whether or where a film grows, even where the methods agree. A rule that we built on such steps called 22 of 50 published cases of selective deposition rightly (44%), where always saying “no selectivity” gets 25."], "members": [{"member": "Hf(NMe₂)₄ [tetrakis(dimethylamido)hafnium]", "r²SCAN+rVV10": -0.64, "rev-vdW-DF2": -0.55, "optB88-vdW": -0.86, "HSE06-D3(BJ)": -0.7}, {"member": "HfCl₄ [hafnium tetrachloride]", "r²SCAN+rVV10": -0.37, "rev-vdW-DF2": -0.3, "optB88-vdW": -0.46, "HSE06-D3(BJ)": -0.46, "ωB97M-V": -0.44}, {"member": "MoCl₅ [molybdenum pentachloride]", "r²SCAN+rVV10": -0.68, "rev-vdW-DF2": -0.55, "optB88-vdW": -0.75, "HSE06-D3(BJ)": -0.66}, {"member": "MoO₂Cl₂ [dichlorodioxomolybdenum]", "r²SCAN+rVV10": -0.32, "rev-vdW-DF2": -0.27, "optB88-vdW": -0.41, "HSE06-D3(BJ)": -0.41}, {"member": "Ru(tmm)(CO)₃ [tricarbonyl(trimethylenemethane)ruthenium]", "r²SCAN+rVV10": -0.46, "rev-vdW-DF2": -0.38, "optB88-vdW": -0.57, "HSE06-D3(BJ)": -0.47, "ωB97M-V": -0.51}]}, {"quantity": "the energy of the fastest reaction's top on the full layer, from the reactants, in eV"}, {"quantity": "the whole precursor's adsorption energy on the layer with one molecule missing, in eV", "methods_and_checks": ["Plane-wave PAW DFT on slabs in the DFT code. Learned potentials proposed the structures, r²SCAN+rVV10 converged them, and any other method is a single point on those. Energies have no zero-point terms. Each member has the fastest of its searched reactions, by transition-state theory at 250 °C and 10 Pa, so the sort can change along the series. A product can fall back until its by-product leaves, or until a further step uses it up, which is assumed to take a second. An H atom that splits off an arriving molecule on a metal is assumed not to return. The layer is one packing in a small periodic cell, on an ideal slab, and a missing molecule repeats in every cell. A real layer has a range of gaps, and boundaries and dirt, and can spread aside to make room. A co-reactant can also change it, as by hydrolysing a silane's remaining ligands. So these numbers don't say whether a real film grows. No barrier in a layer has been checked against a measurement. Forty cases on layers were searched again, from another seed and with twice the effort. In r²SCAN+rVV10, 76 bound states moved by 0.06 eV on average (5% of the binding), and three were lower by 0.2 to 0.9 eV. 126 reactions' tops moved by 0.15 eV (13% of their mean distance from the gas's level): 12 were lower by 0.2 to 1.3 eV, and 14 higher by 0.2 to 1.0. So the fastest rate at 250 °C moved over a hundredfold on 17 of 75 faces. Both searches share their potentials and their rules for sites, and can miss the same path. These are calculated steps on ideal slabs, and no forecast of whether or where a film grows, even where the methods agree. A rule that we built on such steps called 22 of 50 published cases of selective deposition rightly (44%), where always saying “no selectivity” gets 25."], "members": [{"member": "Hf(NMe₂)₄ [tetrakis(dimethylamido)hafnium]", "r²SCAN+rVV10": -0.75, "rev-vdW-DF2": -0.61, "optB88-vdW": -0.95, "HSE06-D3(BJ)": -0.8, "ωB97M-V": -0.87}, {"member": "HfCl₄ [hafnium tetrachloride]", "r²SCAN+rVV10": -0.68, "rev-vdW-DF2": -0.54, "optB88-vdW": -0.75, "HSE06-D3(BJ)": -0.79, "ωB97M-V": -0.76}, {"member": "MoCl₅ [molybdenum pentachloride]", "r²SCAN+rVV10": -1.2, "rev-vdW-DF2": -0.63, "optB88-vdW": -0.97, "HSE06-D3(BJ)": -1.41}, {"member": "MoO₂Cl₂ [dichlorodioxomolybdenum]", "r²SCAN+rVV10": -1.33, "rev-vdW-DF2": -1.01, "optB88-vdW": -1.28, "HSE06-D3(BJ)": -1.38}, {"member": "Ru(tmm)(CO)₃ [tricarbonyl(trimethylenemethane)ruthenium]", "r²SCAN+rVV10": -0.57, "rev-vdW-DF2": -0.45, "optB88-vdW": -0.72, "HSE06-D3(BJ)": -0.59}]}, {"quantity": "the energy of the fastest reaction's top on the layer with one molecule missing, from the reactants, in eV"}]}